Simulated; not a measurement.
{"series": "Wet etching by OH⁻, with 1 further water molecule: Si(SiH₃)–SiH₃, with H or F on the centre", "what_changes": "the number of F groups on the centre", "about": "These values are gathered from the members' own records, and the series may have further members that aren't given here. A pair of members is compared in the methods that have both. The methods disagree on it if two put it in opposite orders, each by more than any stated margin, and it's otherwise too close to tell if one is within that margin. Signs are counted likewise. A percentage is null where the mean size is within the margin. Agreement between methods doesn't show that they're right.", "quantities": [{"quantity": "the free-energy barrier at 25 °C, in kJ/mol, as the largest rise from the separate reactants, their complex or an intermediate", "methods_and_checks": ["Each cluster is a free molecule, whose name gives the bond that breaks after a dash, or as atoms 1 and 2 of its SMILES, and one step's rate isn't a film's etch rate. The functionals' values are def2-TZVPD single points by PySCF 2.15.1, in SMD water unless another continuum is named, on B3LYP-D4's structures, which a learned potential proposed, and with B3LYP-D4's vibrations. Any CCSD(T) is Psi4 1.11's DLPNO, with MP2's correction to the basis limit and ωB97M-V's solvation. The separate reactants are the cluster alone, and the etchant with its waters, each at 1 mol/L but for water, which is pure. Every method's barrier is along the path whose top is the lowest found by ωB97M-V, though it may start from a minimum beside that path, and every method's highest free energy is on that same path, which needn't be the lowest by the other methods. These calculations missed their check against measurements. ωB97M-V's barriers are 13 kJ/mol (17%) off on average for molecules in water, and order 49 of 53 clearly different pairs rightly, but its differences are about as far off as the measured ones are large. Against films' etch rates it's 27 kJ/mol (30%) off for Si, Ge and their compounds, and 44 (54%) too low for metals' oxides. It orders only 24 of 35 clear pairs of films rightly, and wrongly makes nitride faster than silica in dilute HF, and Ge slower than Si in H₂O₂.", "The continuum alone hydrates a small ion too weakly, so with few waters the separate reactants lie too high, by tens of kJ/mol where there are none, and the levels above them are too low. The barrier can still be much higher, with so little water to carry a proton or hydrate the group that leaves.", "Water's own path also runs in such a bath, so a barrier above water's doesn't mean that this etchant slows the step."], "members": [{"member": "SiH₂(SiH₃)–SiH₃", "note": "Associative. Its record lists a doubt.", "ωB97M-V": 32.7, "PBE0-D3(BJ)": 37.2, "r²SCAN-D4": 32.4, "LC-ωPBE-D3(BJ)": 38.7, "CCSD(T)": 38.5, "ωB97M-V in C-PCM": 31.0}, {"member": "Si(SiH₃)F₂–SiH₃", "note": "Associative.", "ωB97M-V": 39.0, "PBE0-D3(BJ)": 39.4, "r²SCAN-D4": 40.3, "LC-ωPBE-D3(BJ)": 55.8, "CCSD(T)": 36.6, "ωB97M-V in C-PCM": 32.6}], "agreement": {"margin": 4.0, "all methods": {"on_each_member's_sign": {"agree": 2, "disagree": 0}, "on_each_pair's_order": {"agree": 0, "disagree": 0, "too_close_to_tell": 1}}, "PBE0-D3(BJ) against ωB97M-V": {"on_each_member's_sign": {"agree": 2, "disagree": 0}, "on_each_pair's_order": {"agree": 0, "disagree": 0, "too_close_to_tell": 1}, "mean_difference": 2.45, "mean_absolute_difference_as_percent_of_the_mean_size": 6.8, "mean_absolute_difference_in_changes_between_members_as_percent_of_their_mean_size": 65.1}, "r²SCAN-D4 against ωB97M-V": {"on_each_member's_sign": {"agree": 2, "disagree": 0}, "on_each_pair's_order": {"agree": 1, "disagree": 0}, "mean_difference": 0.5, "mean_absolute_difference_as_percent_of_the_mean_size": 2.2, "mean_absolute_difference_in_changes_between_members_as_percent_of_their_mean_size": 25.4}, "LC-ωPBE-D3(BJ) against ωB97M-V": {"on_each_member's_sign": {"agree": 2, "disagree": 0}, "on_each_pair's_order": {"agree": 1, "disagree": 0}, "mean_difference": 11.4, "mean_absolute_difference_as_percent_of_the_mean_size": 31.8, "mean_absolute_difference_in_changes_between_members_as_percent_of_their_mean_size": 171.4}, "CCSD(T) against ωB97M-V": {"on_each_member's_sign": {"agree": 2, "disagree": 0}, "on_each_pair's_order": {"agree": 0, "disagree": 0, "too_close_to_tell": 1}, "mean_difference": 1.7, "mean_absolute_difference_as_percent_of_the_mean_size": 11.4, "mean_absolute_difference_in_changes_between_members_as_percent_of_their_mean_size": 130.2}, "ωB97M-V in C-PCM against ωB97M-V": {"on_each_member's_sign": {"agree": 2, "disagree": 0}, "on_each_pair's_order": {"agree": 0, "disagree": 0, "too_close_to_tell": 1}, "mean_difference": -4.05, "mean_absolute_difference_as_percent_of_the_mean_size": 11.3, "mean_absolute_difference_in_changes_between_members_as_percent_of_their_mean_size": 74.6}}}, {"quantity": "the path's highest free energy above the separate reactants at 25 °C, in kJ/mol", "methods_and_checks": ["Each cluster is a free molecule, whose name gives the bond that breaks after a dash, or as atoms 1 and 2 of its SMILES, and one step's rate isn't a film's etch rate. The functionals' values are def2-TZVPD single points by PySCF 2.15.1, in SMD water unless another continuum is named, on B3LYP-D4's structures, which a learned potential proposed, and with B3LYP-D4's vibrations. Any CCSD(T) is Psi4 1.11's DLPNO, with MP2's correction to the basis limit and ωB97M-V's solvation. The separate reactants are the cluster alone, and the etchant with its waters, each at 1 mol/L but for water, which is pure. Every method's barrier is along the path whose top is the lowest found by ωB97M-V, though it may start from a minimum beside that path, and every method's highest free energy is on that same path, which needn't be the lowest by the other methods. These calculations missed their check against measurements. ωB97M-V's barriers are 13 kJ/mol (17%) off on average for molecules in water, and order 49 of 53 clearly different pairs rightly, but its differences are about as far off as the measured ones are large. Against films' etch rates it's 27 kJ/mol (30%) off for Si, Ge and their compounds, and 44 (54%) too low for metals' oxides. It orders only 24 of 35 clear pairs of films rightly, and wrongly makes nitride faster than silica in dilute HF, and Ge slower than Si in H₂O₂.", "The continuum alone hydrates a small ion too weakly, so with few waters the separate reactants lie too high, by tens of kJ/mol where there are none, and the levels above them are too low. The barrier can still be much higher, with so little water to carry a proton or hydrate the group that leaves.", "Water's own path also runs in such a bath, so a barrier above water's doesn't mean that this etchant slows the step."], "members": [{"member": "SiH₂(SiH₃)–SiH₃", "ωB97M-V": 32.7, "PBE0-D3(BJ)": 37.2, "r²SCAN-D4": 32.4, "LC-ωPBE-D3(BJ)": 38.7, "CCSD(T)": 38.5, "ωB97M-V in C-PCM": 31.0}, {"member": "Si(SiH₃)F₂–SiH₃", "ωB97M-V": 28.3, "PBE0-D3(BJ)": 29.4, "r²SCAN-D4": 26.9, "LC-ωPBE-D3(BJ)": 30.5, "CCSD(T)": 29.6, "ωB97M-V in C-PCM": 32.6}], "agreement": {"margin": 4.0, "all methods": {"on_each_member's_sign": {"agree": 2, "disagree": 0}, "on_each_pair's_order": {"agree": 0, "disagree": 0, "too_close_to_tell": 1}}, "PBE0-D3(BJ) against ωB97M-V": {"on_each_member's_sign": {"agree": 2, "disagree": 0}, "on_each_pair's_order": {"agree": 1, "disagree": 0}, "mean_difference": 2.8, "mean_absolute_difference_as_percent_of_the_mean_size": 9.2, "mean_absolute_difference_in_changes_between_members_as_percent_of_their_mean_size": 77.3}, "r²SCAN-D4 against ωB97M-V": {"on_each_member's_sign": {"agree": 2, "disagree": 0}, "on_each_pair's_order": {"agree": 1, "disagree": 0}, "mean_difference": -0.85, "mean_absolute_difference_as_percent_of_the_mean_size": 2.8, "mean_absolute_difference_in_changes_between_members_as_percent_of_their_mean_size": 25.0}, "LC-ωPBE-D3(BJ) against ωB97M-V": {"on_each_member's_sign": {"agree": 2, "disagree": 0}, "on_each_pair's_order": {"agree": 1, "disagree": 0}, "mean_difference": 4.1, "mean_absolute_difference_as_percent_of_the_mean_size": 13.4, "mean_absolute_difference_in_changes_between_members_as_percent_of_their_mean_size": 86.4}, "CCSD(T) against ωB97M-V": {"on_each_member's_sign": {"agree": 2, "disagree": 0}, "on_each_pair's_order": {"agree": 1, "disagree": 0}, "mean_difference": 3.55, "mean_absolute_difference_as_percent_of_the_mean_size": 11.6, "mean_absolute_difference_in_changes_between_members_as_percent_of_their_mean_size": 102.3}, "ωB97M-V in C-PCM against ωB97M-V": {"on_each_member's_sign": {"agree": 2, "disagree": 0}, "on_each_pair's_order": {"agree": 0, "disagree": 0, "too_close_to_tell": 1}, "mean_difference": 1.3, "mean_absolute_difference_as_percent_of_the_mean_size": 9.8, "mean_absolute_difference_in_changes_between_members_as_percent_of_their_mean_size": 136.4}}}]}